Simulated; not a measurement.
{"material": "P6/mmm ThNi₂(10-11) on Pmc2₁ AlInN₂(010) [wurtzite (10-10)]", "family": "metals on semiconductors and insulators", "design": {"substrate": "AlInN2", "film": "ThNi2", "fit": 1}, "method": "One abrupt interface between two stoichiometric slabs in vacuum, at 0 K, with the film strained to the substrate. Indices are on the axes of each space group's standard setting. Each crystal was relaxed beforehand in r²SCAN+rVV10 in VASP. The learned potential PET-MAD ranked its faces and endings, and with D3 chose the arrangement, and but for magnetic metals and some other magnets set the film's thinning and inner displacements and each slab's far face, which DFT holds as they are. r²SCAN+rVV10 in our DFT code (PAW, 480 eV, dipole correction) relaxed up to 6 Å on each side of the interface, and the same atoms of each slab alone, for up to three pairs of endings. The values are those of the pair with the highest work of separation less the cost of its two cuts, which is the potential's less what the bare slabs gain in DFT. Band edges are those of the unstrained bulk crystals in HSE06, plus any spin–orbit shift from r²SCAN in VASP, lined up by the atoms' potentials in each slab's middle, and followed to the interface along any field there.", "check_against_measurements": {"summary": "The barriers were compared with published measurements on 249 pairs, whatever face was measured and with a pair's two barriers related by its measured gap, and were 0.45 eV off for electrons and 0.53 for holes (root mean square), with the largest misses on wide gaps. Their differences between two substrates under one metal beat predicting none, though for electrons only narrowly without the gaps of over 5 eV, but those between two metals on one substrate didn't: they were 0.44 eV off against 0.38, though 70% of those measured at 0.2 eV or more had the right sign. The works were compared with those of 62 pairs, mostly from liquid drops on ceramics or glass and then raised by 28% (the median by which the solid metals' calculated surface energies exceed their liquids' measured surface tensions), and were 0.76 J/m² too high on average, most of all on nitrides, SiC and diamond, and their differences were worse than predicting none (1.04 against 0.54 J/m²). The dipole is unchecked. Where two metals' barriers were calculated to differ by 0.65 eV or more, the measured difference was typically a third of that, so a ranking of metals is the calculation's, and may not hold in real contacts. The 25 electron barriers that were calculated at 0.6 eV or less, with 1.5 eV or more for holes, were 0.5 eV too low on average. About a fifth of the library was added after this comparison: most of its magnets, ordered alloys and semimetals, every crystal of over 24 atoms, and those with Pr, Nd or a noble gas. Eleven electron barriers with those metals, seven of them Cr's, were then 0.77 eV off, or 0.43 without Cr on BN, which was 2.2 eV too low. Three more were stopped unfinished.", "properties": {"electron barrier": {"bar": "missed, with an error in a change of substrate of 0.63 eV, against a bar of 0.40 and 1.31 for predicting no change", "least_change_taken_as_resolved": "0.65 eV"}, "hole barrier": {"bar": "missed, with an error in a change of substrate of 0.80 eV, against a bar of 0.40 and 1.71 for predicting no change", "least_change_taken_as_resolved": "0.8 eV"}}, "failed": {"a barrier's change between two metals on one substrate": "an error of 0.44 eV, against a bar of 0.40 and 0.38 for predicting no change", "work of separation": "an error in a change of 1.04 J/m², against a bar of 0.45 and 0.54 for predicting no change"}}, "known_limit": "Against measurements of liquid metals on crystals with a gap, this method's works of separation did worse than predicting no change. They are those of ideal, clean faces, and can be many times the measured ones, above all on diamond, SiC and nitrides.", "warnings": ["Under this face, AlInN₂'s ordered cell has planes with unlike shares of In and Al, where a random alloy's are alike. So its bare levels and the values belong to this ordering and ending, and needn't be the alloy's.", "AlInN₂ is a small ordered cell, which stands for a crystal whose mixed atoms are usually disordered. Its gap and band edges may differ from a random one's by a few tenths of an eV.", "Nothing tests how far the two crystals would react in time, or whether this interface could be grown. Other faces, endings or oxygen contents can give very different values."], "caution": "Some of these results are doubtful; see the notes after them.", "substrate": {"formula": "AlInN2", "space_group": "Pmc2_1", "lattice_lengths_A": [3.288, 5.762, 5.368], "face": "(010)", "cells_in_the_ending": 1, "outer_planes_before_relaxing": "InN, AlN at 1.0 Å, AlN at 2.7 Å", "on_the_relaxed_bare_face": "each element's outermost atom lies at a depth of 0.0 Å for N, 0.1 Å for In and 0.8 Å for Al", "hse06_gap_eV": 2.51, "r2scan_rvv10_gap_without_spin_orbit_coupling_eV": 1.75, "spin_orbit_coupling_included": true, "bare_ionisation_energy_eV": 6.04, "bare_electron_affinity_eV": 3.53}, "film": {"formula": "ThNi2", "space_group": "P6/mmm", "lattice_lengths_A": [4.066, 4.066, 3.759], "face": "(10-11)", "cells_in_the_ending": 1, "outer_planes_before_relaxing": "Ni, Th at 0.4 Å, Ni at 0.9 Å, Ni at 2.6 Å", "on_the_relaxed_bare_face": "each element's outermost atom lies at a depth of 0.0 Å for Ni and 0.2 Å for Th", "note": "The lattice lengths are the unstrained crystal's, and the bare levels the strained film's.", "bare_work_function_eV": 3.48}, "fit": "4 cells of ThNi₂(10-11) on 5 of AlInN₂(010), with [1-210] along [201], in 88.3 Å² and 220 atoms; the film is strained by +4.4% and +0.9% in the plane and −4.3% along its normal", "values": {"electron_barrier_eV": 0.46, "hole_barrier_eV": 2.06, "work_of_separation_J_per_m2": 2.96, "shortest_distance_across_A": 1.99, "interface_dipole_eV": -0.51}, "standard_errors": {}, "definitions": {"electron_barrier_eV": "The substrate's conduction edge less the Fermi level.", "hole_barrier_eV": "The Fermi level less the substrate's valence edge.", "work_of_separation_J_per_m2": "The energy to part the interface into two relaxed slabs, with the film still strained.", "shortest_distance_across_A": "The shortest distance between an atom of the substrate and one of the film.", "interface_dipole_eV": "How far joining raises the film's levels against the substrate's, from where a common vacuum level puts them."}, "search": ["the learned potential PET-MAD, with D3's dispersion, relaxed 32 placings, and has a work of separation of 2.90 J/m² for this one", "AlInN₂ ends, before relaxing and in one cell of its face, in InN, AlN at 1.0 Å, AlN at 2.7 Å", "ThNi₂ ends, before relaxing and in one cell of its face, in Ni, Th at 0.4 Å, Ni at 0.9 Å, Ni at 2.6 Å", "AlInN₂'s indices are on its ordered cell's axes, and its (010) is the (10-10) face of its parent wurtzite"], "other_endings": [], "bonding": "shortest distance across 1.99 Å (Ni–N, the film's atom first); contacts within 1.17 times their covalent radii and 0.7 Å of both atoms' shortest: Ni–N 2.3 per nm² at 1.99–2.07 Å, Th–N 6.8 per nm² at 2.27–2.78 Å, Ni–In 11.3 per nm² at 2.47–3.10 Å, Th–Al 2.3 per nm² at 3.06–3.10 Å", "structure": {"cell_A": [[-6.576, 5.368, 0.0], [-3.288, -10.736, 0.0], [0.0, 0.0, 46.08]], "symbols": "In N Al N N Al N In In N Al N N Al N In In N Al N N Al N In In N Al N N Al N In In N Al N N Al N In In N Al N N Al N In In N Al N N Al N In In N Al N N Al N In In N Al N N Al N In In N Al N N Al N In In N Al N N Al N In In N Al N N Al N In In N Al N N Al N In In N Al N N Al N In In N Al N N Al N In In N Al N N Al N In In N Al N N Al N In In N Al N N Al N In In N Al N N Al N In In N Al N N Al N In Ni Th Ni Ni Th Ni Ni Th Ni Ni Th Ni Ni Th Ni Ni Th Ni Ni Th Ni Ni Th Ni Ni Th Ni Ni Th Ni Ni Th Ni Ni Th Ni Ni Th Ni Ni Th Ni Ni Th Ni Ni Th Ni Ni Th Ni Ni Th Ni Ni Th Ni Ni Th Ni", "substrate_atoms": 160, "positions_from_the_learned_potential_A": [[-6.58, -0.2, 6.69], [-6.58, -2.23, 6.53], [-4.93, -2.71, 7.31], [-4.93, -4.59, 7.55], [-4.93, -1.89, 9.08], [-4.93, -0.02, 9.29], [-6.58, -4.86, 10.11], [-6.58, -2.67, 10.17], [-6.58, -0.0, 12.2], [-6.58, -2.19, 12.28], [-4.93, -2.7, 13.14], [-4.93, -4.57, 13.3], [-4.93, -1.89, 14.84], [-4.93, -0.01, 14.99], [-6.58, -4.87, 15.86], [-6.58, -2.69, 15.94], [-6.58, -0.0, 17.96], [-6.58, -2.19, 18.04], [-4.93, -2.7, 18.91], [-4.93, -4.57, 19.06], [-4.93, -1.89, 20.6], [-4.93, -0.01, 20.75], [-6.58, -4.87, 21.62], [-6.58, -2.69, 21.7], [-6.55, -0.01, 23.71], [-6.58, -2.19, 23.79], [-4.94, -2.71, 24.63], [-4.95, -4.59, 24.82], [-4.94, -1.88, 26.31], [-4.88, -0.0, 26.5], [-6.67, -4.92, 27.44], [-6.56, -2.59, 27.55], [-6.58, 5.17, 6.69], [-6.58, 3.13, 6.53], [-4.93, 2.66, 7.31], [-4.93, 0.78, 7.55], [-4.93, 3.48, 9.08], [-8.22, -5.39, 9.29], [-6.58, 0.51, 10.11], [-6.58, 2.69, 10.17], [-6.58, 5.36, 12.2], [-6.58, 3.18, 12.28], [-4.93, 2.67, 13.14], [-4.93, 0.8, 13.3], [-4.93, 3.48, 14.84], [-8.22, -5.38, 14.99], [-6.58, 0.5, 15.86], [-6.58, 2.68, 15.94], [-6.58, 5.36, 17.96], [-6.58, 3.18, 18.04], [-4.93, 2.67, 18.91], [-4.93, 0.8, 19.06], [-4.93, 3.48, 20.6], [-8.22, -5.38, 20.75], [-6.58, 0.5, 21.62], [-6.58, 2.68, 21.7], [-0.02, -0.01, 23.68], [-6.55, 3.18, 23.79], [-4.93, 2.67, 24.68], [-4.9, 0.79, 24.82], [-4.97, 3.48, 26.39], [-8.27, -5.38, 26.41], [-6.55, 0.53, 27.36], [-6.64, 2.86, 27.65], [-3.29, -0.2, 6.69], [-3.29, -2.23, 6.53], [-1.64, -2.71, 7.31], [-1.65, -4.59, 7.55], [-1.65, -1.89, 9.08], [-1.64, -0.02, 9.29], [-3.29, -4.86, 10.11], [-3.29, -2.67, 10.17], [-3.29, -0.0, 12.2], [-3.29, -2.19, 12.28], [-1.64, -2.7, 13.14], [-1.64, -4.57, 13.3], [-1.64, -1.89, 14.84], [-1.64, -0.01, 14.99], [-3.29, -4.87, 15.86], [-3.29, -2.69, 15.94], [-3.29, -0.0, 17.96], [-3.29, -2.19, 18.04], [-1.64, -2.7, 18.91], [-1.64, -4.57, 19.06], [-1.64, -1.89, 20.6], [-1.64, -0.01, 20.75], [-3.29, -4.87, 21.62], [-3.29, -2.69, 21.7], [-3.29, -0.01, 23.7], [-3.28, -2.2, 23.8], [-1.62, -2.72, 24.62], [-1.64, -4.59, 24.78], [-1.58, -1.89, 26.28], [-1.61, -0.03, 26.44], [-3.28, -4.84, 27.38], [-3.25, -2.58, 27.4], [-6.58, -5.57, 6.69], [-6.58, -7.6, 6.53], [-4.93, -8.08, 7.31], [-1.65, 0.78, 7.55], [-4.93, -7.26, 9.08], [-4.93, -5.39, 9.29], [-3.29, 0.51, 10.11], [-6.58, -8.04, 10.17], [-6.58, -5.37, 12.2], [-6.58, -7.55, 12.28], [-4.93, -8.06, 13.14], [-1.64, 0.8, 13.3], [-4.93, -7.26, 14.84], [-4.93, -5.38, 14.99], [-3.29, 0.5, 15.86], [-3.29, 2.68, 15.94], [-6.58, -5.37, 17.96], [-6.58, -7.55, 18.04], [-4.93, -8.06, 18.91], [-1.64, 0.8, 19.06], [-4.93, -7.26, 20.6], [-4.93, -5.38, 20.75], [-3.29, 0.5, 21.62], [-3.29, 2.68, 21.7], [-6.58, -5.38, 23.7], [-6.58, -7.54, 23.82], [-4.94, -8.05, 24.7], [-1.64, 0.8, 24.8], [-4.94, -7.27, 26.42], [-4.98, -5.38, 26.52], [-3.2, 0.42, 27.52], [-6.63, -7.86, 27.65], [-3.29, -5.57, 6.69], [-3.29, -7.6, 6.53], [-8.22, -2.71, 7.31], [-8.22, -4.59, 7.55], [-8.22, -1.89, 9.08], [-8.22, -0.02, 9.29], [-3.29, -10.23, 10.11], [-3.29, -8.04, 10.17], [-3.29, -5.37, 12.2], [-3.29, -7.55, 12.28], [-8.22, -2.7, 13.14], [-8.22, -4.57, 13.3], [-8.22, -1.89, 14.84], [-8.22, -0.01, 14.99], [-3.29, -10.24, 15.86], [-3.29, -8.06, 15.94], [-3.29, -5.37, 17.96], [-3.29, -7.55, 18.04], [-8.22, -2.7, 18.91], [-8.22, -4.57, 19.06], [-8.22, -1.89, 20.6], [-8.22, -0.01, 20.75], [-3.29, -10.24, 21.62], [-3.29, -8.06, 21.7], [-3.3, -5.37, 23.71], [-3.3, -7.55, 23.81], [-8.23, -2.68, 24.66], [-8.25, -4.57, 24.78], [-8.21, -1.88, 26.36], [-8.19, 0.01, 26.46], [-3.32, -10.28, 27.54], [-3.23, -7.86, 27.65], [-7.21, -2.23, 39.55], [-3.61, -7.89, 39.3], [-1.75, -5.61, 39.09], [-8.93, -4.34, 37.42], [-7.04, -2.01, 36.93], [-3.54, -7.8, 36.58], [-2.52, -6.54, 34.9], [-8.85, -4.23, 34.51], [-6.96, -1.91, 34.12], [-5.8, -0.76, 32.28], [-2.29, -6.54, 32.3], [-9.09, -4.02, 31.68], [-5.41, -2.26, 30.04], [-8.21, -5.29, 29.45], [-7.91, -2.35, 29.96], [-2.28, 0.45, 39.55], [-5.26, 0.17, 39.3], [-3.39, 2.45, 39.09], [-4.0, -1.65, 37.42], [-2.11, 0.67, 36.93], [-5.19, 0.25, 36.58], [-4.16, 1.51, 34.9], [-3.92, -1.54, 34.51], [-2.03, 0.77, 34.12], [-4.76, -8.46, 32.26], [-4.16, 1.49, 32.19], [-3.63, -1.43, 31.42], [-3.69, -0.83, 29.16], [-3.32, -4.89, 29.64], [-6.5, -7.61, 30.23], [-3.92, -4.91, 39.55], [-6.9, -5.2, 39.3], [-5.03, -2.92, 39.09], [-5.64, -7.02, 37.42], [-3.76, -4.7, 36.93], [-6.83, -5.12, 36.58], [-5.81, -3.85, 34.9], [-5.56, -6.91, 34.51], [-3.67, -4.6, 34.12], [-2.77, -3.41, 32.29], [-5.97, -3.75, 32.18], [-5.17, -6.15, 31.39], [-3.77, -7.8, 30.19], [-1.78, 0.72, 29.45], [-5.82, -4.47, 29.26], [-5.57, 3.14, 39.55], [-1.97, -2.52, 39.3], [-0.1, -0.24, 39.09], [-7.29, 1.03, 37.42], [-5.4, 3.35, 36.93], [-1.9, -2.43, 36.58], [-0.87, -1.17, 34.9], [-7.21, 1.14, 34.51], [-5.32, 3.46, 34.12], [-7.62, -6.2, 32.15], [-0.74, -1.12, 32.25], [-7.14, 1.36, 31.74], [-5.79, 2.98, 30.21], [-6.24, 0.25, 29.56], [-1.74, -2.47, 30.05]], "relaxed_positions_A": [[-6.58, -0.2, 6.69], [-6.58, -2.23, 6.53], [-4.93, -2.71, 7.31], [-4.93, -4.59, 7.55], [-4.93, -1.89, 9.08], [-4.93, -0.02, 9.29], [-6.58, -4.86, 10.11], [-6.58, -2.67, 10.17], [-6.58, -0.0, 12.2], [-6.58, -2.19, 12.28], [-4.93, -2.7, 13.14], [-4.93, -4.57, 13.3], [-4.93, -1.89, 14.84], [-4.93, -0.01, 14.99], [-6.58, -4.87, 15.86], [-6.58, -2.69, 15.94], [-6.58, -0.0, 17.96], [-6.58, -2.19, 18.04], [-4.93, -2.7, 18.91], [-4.93, -4.57, 19.06], [-4.93, -1.89, 20.6], [-4.93, -0.01, 20.75], [-6.58, -4.87, 21.62], [-6.58, -2.69, 21.7], [-6.56, -0.01, 23.72], [-6.58, -2.19, 23.79], [-4.93, -2.7, 24.65], [-4.94, -4.57, 24.83], [-4.93, -1.85, 26.31], [-4.88, 0.03, 26.52], [-6.63, -4.87, 27.44], [-6.63, -2.54, 27.42], [-6.58, 5.17, 6.69], [-6.58, 3.13, 6.53], [-4.93, 2.66, 7.31], [-4.93, 0.78, 7.55], [-4.93, 3.48, 9.08], [-8.22, -5.39, 9.29], [-6.58, 0.51, 10.11], [-6.58, 2.69, 10.17], [-6.58, 5.36, 12.2], [-6.58, 3.18, 12.28], [-4.93, 2.67, 13.14], [-4.93, 0.8, 13.3], [-4.93, 3.48, 14.84], [-8.22, -5.38, 14.99], [-6.58, 0.5, 15.86], [-6.58, 2.68, 15.94], [-6.58, 5.36, 17.96], [-6.58, 3.18, 18.04], [-4.93, 2.67, 18.91], [-4.93, 0.8, 19.06], [-4.93, 3.48, 20.6], [-8.22, -5.38, 20.75], [-6.58, 0.5, 21.62], [-6.58, 2.68, 21.7], [-0.01, -0.01, 23.7], [-6.56, 3.19, 23.8], [-4.94, 2.68, 24.72], [-4.92, 0.81, 24.83], [-5.0, 3.48, 26.43], [-8.28, -5.37, 26.46], [-6.54, 0.48, 27.46], [-6.66, 2.78, 27.74], [-3.29, -0.2, 6.69], [-3.29, -2.23, 6.53], [-1.64, -2.71, 7.31], [-1.65, -4.59, 7.55], [-1.65, -1.89, 9.08], [-1.64, -0.02, 9.29], [-3.29, -4.86, 10.11], [-3.29, -2.67, 10.17], [-3.29, -0.0, 12.2], [-3.29, -2.19, 12.28], [-1.64, -2.7, 13.14], [-1.64, -4.57, 13.3], [-1.64, -1.89, 14.84], [-1.64, -0.01, 14.99], [-3.29, -4.87, 15.86], [-3.29, -2.69, 15.94], [-3.29, -0.0, 17.96], [-3.29, -2.19, 18.04], [-1.64, -2.7, 18.91], [-1.64, -4.57, 19.06], [-1.64, -1.89, 20.6], [-1.64, -0.01, 20.75], [-3.29, -4.87, 21.62], [-3.29, -2.69, 21.7], [-3.29, -0.0, 23.72], [-3.28, -2.18, 23.8], [-1.63, -2.7, 24.67], [-1.63, -4.57, 24.79], [-1.62, -1.92, 26.36], [-1.61, -0.05, 26.47], [-3.26, -4.87, 27.37], [-3.31, -2.61, 27.51], [-6.58, -5.57, 6.69], [-6.58, -7.6, 6.53], [-4.93, -8.08, 7.31], [-1.65, 0.78, 7.55], [-4.93, -7.26, 9.08], [-4.93, -5.39, 9.29], [-3.29, 0.51, 10.11], [-6.58, -8.04, 10.17], [-6.58, -5.37, 12.2], [-6.58, -7.55, 12.28], [-4.93, -8.06, 13.14], [-1.64, 0.8, 13.3], [-4.93, -7.26, 14.84], [-4.93, -5.38, 14.99], [-3.29, 0.5, 15.86], [-3.29, 2.68, 15.94], [-6.58, -5.37, 17.96], [-6.58, -7.55, 18.04], [-4.93, -8.06, 18.91], [-1.64, 0.8, 19.06], [-4.93, -7.26, 20.6], [-4.93, -5.38, 20.75], [-3.29, 0.5, 21.62], [-3.29, 2.68, 21.7], [-6.57, -5.38, 23.72], [-6.59, -7.55, 23.82], [-4.94, -8.06, 24.7], [-1.63, 0.79, 24.82], [-4.96, -7.26, 26.39], [-4.97, -5.38, 26.53], [-3.2, 0.49, 27.47], [-6.63, -7.93, 27.64], [-3.29, -5.57, 6.69], [-3.29, -7.6, 6.53], [-8.22, -2.71, 7.31], [-8.22, -4.59, 7.55], [-8.22, -1.89, 9.08], [-8.22, -0.02, 9.29], [-3.29, -10.23, 10.11], [-3.29, -8.04, 10.17], [-3.29, -5.37, 12.2], [-3.29, -7.55, 12.28], [-8.22, -2.7, 13.14], [-8.22, -4.57, 13.3], [-8.22, -1.89, 14.84], [-8.22, -0.01, 14.99], [-3.29, -10.24, 15.86], [-3.29, -8.06, 15.94], [-3.29, -5.37, 17.96], [-3.29, -7.55, 18.04], [-8.22, -2.7, 18.91], [-8.22, -4.57, 19.06], [-8.22, -1.89, 20.6], [-8.22, -0.01, 20.75], [-3.29, -10.24, 21.62], [-3.29, -8.06, 21.7], [-3.29, -5.37, 23.73], [-3.31, -7.55, 23.79], [-8.24, -2.69, 24.63], [-8.24, -4.57, 24.79], [-8.25, -1.84, 26.28], [-8.18, 0.03, 26.49], [-3.3, -10.23, 27.53], [-3.24, -7.86, 27.59], [-7.08, -2.25, 39.58], [-3.48, -7.91, 39.33], [-1.62, -5.63, 39.11], [-8.8, -4.36, 37.44], [-6.91, -2.04, 36.95], [-3.41, -7.82, 36.61], [-2.39, -6.56, 34.93], [-8.72, -4.25, 34.54], [-6.83, -1.94, 34.15], [-5.76, -0.53, 32.51], [-2.17, -6.51, 32.34], [-8.89, -4.02, 31.65], [-4.22, -2.61, 30.1], [-7.97, -5.35, 29.5], [-7.73, -2.45, 29.89], [-2.15, 0.43, 39.58], [-5.13, 0.14, 39.33], [-3.26, 2.43, 39.11], [-3.87, -1.68, 37.44], [-1.98, 0.65, 36.95], [-5.06, 0.23, 36.61], [-4.03, 1.49, 34.93], [-3.79, -1.56, 34.54], [-1.9, 0.75, 34.15], [-4.51, -8.68, 32.25], [-4.04, 1.67, 32.17], [-3.42, -0.95, 31.56], [-3.57, -0.6, 29.09], [-3.23, -5.04, 29.63], [-6.22, -7.51, 30.19], [-3.79, -4.94, 39.58], [-6.77, -5.23, 39.33], [-4.9, -2.94, 39.11], [-5.51, -7.04, 37.44], [-3.63, -4.72, 36.95], [-6.7, -5.14, 36.61], [-5.68, -3.88, 34.93], [-5.43, -6.93, 34.54], [-3.55, -4.62, 34.15], [-2.84, -3.25, 32.21], [-5.83, -3.71, 32.13], [-5.01, -6.33, 31.76], [-3.57, -7.77, 30.19], [-1.56, 0.82, 29.45], [-5.77, -4.09, 29.15], [-5.44, 3.12, 39.58], [-1.84, -2.54, 39.33], [0.03, -0.26, 39.11], [-7.16, 1.01, 37.44], [-5.27, 3.33, 36.95], [-1.77, -2.46, 36.61], [-0.74, -1.19, 34.93], [-7.08, 1.12, 34.54], [-5.19, 3.43, 34.15], [-7.51, -6.12, 32.21], [-0.63, -1.17, 32.27], [-7.22, 1.35, 31.57], [-5.7, 2.97, 30.19], [-6.05, -0.11, 29.67], [-1.74, -2.31, 30.08]], "largest_force_eV_per_A": 0.073}, "notes_on_the_results": {"warnings": ["The joined cell has rearranged, moving an atom of Ni in ThNi₂ by 3.3 Å, and another search could end elsewhere."]}, "run_times": ["structure search with the learned potential PET-MAD and D3 (220 atoms): 554 s on 16 vCPUs (Intel Xeon).", "r²SCAN+rVV10 potentials and edges of a bulk crystal in our DFT code (8 atoms): 5 s on 16 vCPUs (AMD EPYC).", "HSE06 band edges of a bulk crystal in our DFT code (8 atoms): 9 s on 16 vCPUs (AMD EPYC).", "r²SCAN+rVV10 relaxation of a slab in our DFT code, 3 runs (60 to 220 atoms): 78 to 1,814 s each on 16 vCPUs (AMD EPYC).", "r²SCAN+rVV10 single point of a slab in our DFT code (220 atoms): 407 s on 60 vCPUs (AMD EPYC).", "r²SCAN+rVV10 single point of a slab in our DFT code, 2 runs (60 to 160 atoms): 83 to 211 s each on 16 vCPUs (AMD EPYC)."]}